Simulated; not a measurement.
{"reaction": "CoCl2 + SiH2Cl2 → Co(SiHCl2)Cl + HCl", "what": "Silylation in the gas: the SiHCl2 of SiH2Cl2 takes the place of Cl on Co, and that leaves with its H.", "about": "One reaction of two uncharged molecules in the gas. The first is a precursor for atomic layer or chemical vapour deposition, a fragment of one or the product of its earlier exchanges, and the other a co-reactant, etchant, by-product or radical that it may meet. Such reactions run where doses overlap, and are only analogues of those on a surface. The reaction was listed by rule, so the same pair may react faster in another way, and its molecules may never have been made. Each is taken as a monomer, though some, such as BH3 and many of Al's, dimerise. Formulas show which atoms are joined, and no multiple bonds.", "method": {"program": "PySCF 2.15.1, in Gaussian basis sets with density fitting. Elements beyond Kr have scalar-relativistic core potentials, and lighter ones no relativity.", "search": "The learned potential OrbMol-v2 searched each molecule's shapes, conformers and spins. It sought the path from random guesses with the bonds half made, and by drawing the free molecules together, and followed each saddle down on both sides. Isomers of one complex are taken to interconvert freely.", "structures": "The lowest few forms of each molecule and the lowest path's saddles were relaxed in ωB97X-D3(BJ), in def2-TZVP with def2-SVP on C and H. So were that path's intermediates, and the reactants' complex and the deepest one where the potential binds them by over 34 kJ/mol, in one whole spin. That functional also gave the harmonic vibrations (by finite differences), the dipoles, the Mayer bond orders and the Hirshfeld charges, whose free atoms are spherical, spin-restricted Hartree–Fock ones.", "energies": "Single points on those structures in def2-TZVPD, with no counterpoise correction. ωB97M-V is the main method, and each molecule has the spin that is lowest in it. Open shells are unrestricted, and so is a singlet saddle, pair's complex or molecule with a partly filled d shell, where ωB97X-D3(BJ) finds that lower. Those states were tested for stability only in that functional, from which the others start. The d⁰ molecules of Cr, Ru and Os were tested too, unless a doubt says otherwise, but are taken as open shells only where all four functionals prefer that by 8 kJ/mol or more, since exact exchange favours it. Other singlet molecules are restricted and untested. r²SCAN has no exact exchange, and usually puts barriers too low. Spin–orbit coupling is left out, but for the levels of free O, OH and halogen atoms, which are from separate first-order PBE0 runs in our DFT code.", "CCSD(T)": "On restricted Hartree–Fock orbitals with a frozen core, in def2-TZVPP, plus MP2's change on going to def2-QZVPP. It isn't extrapolated to a complete basis. Transition metals' outer s and p shells, and the d shells of Ga to Br and In to I, are correlated in these valence bases with no counterpoise correction, which overbinds their saddles and complexes (by up to 26 kJ/mol, or 39%, in a few tests in MP2).", "thermal_terms": "Ideal gases at 1 bar, of rigid rotors with unscaled harmonic vibrations, each in one conformer. The entropy of modes under about 100 cm⁻¹ is damped by Grimme's formula. All the methods share these terms.", "rates": "Transition-state theory from the free reactants over each saddle, with Eckart's tunnelling. That is in series with their meeting, as hard spheres 5 Å across, and with the products' parting, by detailed balance with such a meeting (or for a single product, with its falling apart at kT/h). They're forward rates, in the limit of high pressure, with any complex in a steady state. An error of 10 kJ/mol changes one eightfold at 300 °C. The shared entropies' error can be tenfold too, and isn't in the spread."}, "known_errors": ["Against measurements on small molecules, ωB97M-V missed three of our five marks. Its reaction enthalpies are off by 7 kJ/mol on average (8%) in 27 cases with no transition metal, which passed, and by 20 (24%) in 14 with one, which missed. Its 16 rates of abstraction are off threefold on average, which passed. Its 12 other rates are off twentyfold, and their changes between like cases by 106%, which missed. The worst are its only two of transition metals: Ti(NMe2)4 with NH3 is ten million times too slow, for no known reason, and Fe(CO)4 with H2, which changes spin, 20,000 times too fast. Its 20 activation energies are off by 7 kJ/mol (42%), which missed. In that order CCSD(T), which lacks that Ti case, is off by 6%, 16%, elevenfold, eightfold and 21%. Four more cases have no calculated rate. Nearly all the rates are of silanes and germanes, and none is of Mo, W, Ru, Rh or Ir, nor of an exchange between centres, a silylation, an addition to an oxo or a transfer of O.", "In 47 random cases with a rate, most of them small, a separate search from other random starts gave one over ten times higher in 1 (2%), by 300,000 times, and over ten times lower in 2.", "DFT refines only the potential's lowest saddle for a stage, unless that fails. "], "molecules": {"CoCl2": {"spin": "quartet", "reacting_bonds": ["Co–Cl 2.09 Å, order 1.13"], "charges_e": ["Co +0.44"], "dipole_D": 0.0, "symmetry_number": 2}, "SiH2Cl2": {"spin": "singlet", "reacting_bonds": ["H–Si 1.47 Å, order 0.94"], "dipole_D": 1.23, "symmetry_number": 2}, "Co(SiHCl2)Cl": {"spin": "quartet", "other_spins_over_it_kJ_mol": {"doublet": {"ωB97M-V": 20.5, "PW6B95-D3(BJ)": 20.5, "PBE0-D3(BJ)": 28.1, "r²SCAN-D4": -8.5}}, "reacting_bonds": ["Co–Si 2.33 Å, order 0.85"], "charges_e": ["Co +0.34"], "dipole_D": 2.6, "symmetry_number": 1}, "HCl": {"spin": "singlet", "reacting_bonds": ["H–Cl 1.28 Å, order 0.99"], "dipole_D": 1.26, "symmetry_number": 1}}, "reaction_enthalpy_at_298_K_kJ_mol": {"ωB97M-V": 142.2, "PW6B95-D3(BJ)": 131.5, "PBE0-D3(BJ)": 129.3, "r²SCAN-D4": 131.7, "CCSD(T)": 144.6, "range": "15.3 kJ/mol, 11% of their mean size", "signs": "agree"}, "of_which_zero_point_kJ_mol": -7.2, "reaction_entropy_at_298_K_J_mol_K": 13.6, "ωB97M-V_reaction_free_energy_at_1_bar_kJ_mol": {"100 °C": 137.4, "200 °C": 136.2, "300 °C": 134.9, "400 °C": 133.5}, "paths": [{"whole_spin": "quartet", "tries": 192, "path": "The lowest found. A lower one may exist.", "stages": [{"saddle_between": "the reactants' complex and the products' complex, by descents in DFT", "imaginary_mode_cm-1": "43i", "enthalpy_over_the_free_reactants_at_298_K_kJ_mol": {"ωB97M-V": 125.0, "PW6B95-D3(BJ)": 124.3, "PBE0-D3(BJ)": 124.3, "r²SCAN-D4": 134.5, "CCSD(T)": 130.1, "range": "10.2 kJ/mol, 8% of their mean size", "signs": "agree"}, "of_which_zero_point_kJ_mol": -4.4, "entropy_at_298_K_J_mol_K": -132.8, "parting": ["Co–Cl 2.49 Å, order 0.34", "H–Si 3.68 Å, order 0.00"], "forming": ["Co–Si 3.23 Å, order 0.05", "H–Cl 1.29 Å, order 0.95"], "other_bonds_between_the_two": ["Co–Cl 2.31 Å, order 0.55", "Co–Cl 2.31 Å, order 0.55"], "charge_on_the_first_reactants_atoms_e": 0.04, "spin_on_them": 2.85, "structure_Å": "Co 0.00 0.00 0.00; Cl 0.74 -0.87 1.82; Cl 0.94 2.30 -0.04; Cl -2.19 0.47 -0.57; Si -1.65 0.09 -2.77; H 0.42 2.66 -1.16; H -2.18 -1.32 -2.68; Cl 0.46 -0.63 -2.18"}], "lowest_complexes_found": [{"what": "the reactants' complex", "enthalpy_over_the_free_reactants_at_298_K_kJ_mol": {"ωB97M-V": -37.1, "PW6B95-D3(BJ)": -38.9, "PBE0-D3(BJ)": -40.7, "r²SCAN-D4": -35.9, "range": "4.8 kJ/mol, 13% of their mean size", "signs": "agree"}, "entropy_at_298_K_J_mol_K": -133.3, "parting": ["Co–Cl 2.16 Å, order 0.92", "H–Si 1.47 Å, order 0.95"], "forming": ["Co–Si 3.54 Å, order 0.00", "H–Cl 3.02 Å, order 0.00"], "other_bonds_between_the_two": ["Co–Cl 2.45 Å, order 0.38"], "charge_on_the_first_reactants_atoms_e": -0.16, "spin_on_them": 2.94}]}], "rates": {"°C": [100, 200, 300, 400], "log10_rate_constant_cm3_per_molecule_and_s": {"ωB97M-V": [-30.9, -27.1, -24.5, -22.7], "PW6B95-D3(BJ)": [-30.8, -27.0, -24.5, -22.7], "PBE0-D3(BJ)": [-30.8, -27.0, -24.5, -22.7], "r²SCAN-D4": [-32.3, -28.1, -25.4, -23.5], "CCSD(T)": [-31.6, -27.6, -25.0, -23.1], "range": [1.5, 1.1, 0.9, 0.8]}, "ωB97M-V_log10_chance_per_collision": [-21.4, -17.6, -15.1, -13.3], "ωB97M-V_limited_at_300_°C_by": "a saddle", "ωB97M-V_tunnelling_factor_at_the_highest_saddle": [1.0, 1.0, 1.0, 1.0]}, "doubts": ["Some of these results are doubtful; see the notes after them."], "notes_on_the_results": {"doubts": ["Co(SiHCl2)Cl is lower as a doublet in r²SCAN-D4 (9 kJ/mol), but every method's values are for the quartet.", "In the product an atom bridges the metal and a Si (Si–Cl 2.20 Å, order 0.79), which its formula doesn't show."]}, "run_times": ["search over shapes, conformers and spins, with the learned potential OrbMol-v2, 4 runs (2 to 6 atoms): 10 to 28 s each on 4 vCPUs (AMD EPYC, Intel Xeon).", "ωB97X-D3(BJ) relaxations and vibrations, and single points in four functionals, in PySCF, 2 runs (3 to 6 atoms): 1,022 to 6,302 s each on 16 vCPUs (AMD EPYC).", "ωB97X-D3(BJ) relaxations and vibrations, and single points in four functionals, in PySCF, 2 runs (2 to 5 atoms): 8 to 66 s each on 4 vCPUs (AMD EPYC).", "search for a reaction's path, with the learned potential OrbMol-v2, 2 runs (8 atoms): 133 to 239 s each on 16 vCPUs (AMD EPYC).", "ωB97X-D3(BJ) saddle search and vibrations, and single points in four functionals, in PySCF, 2 runs (8 atoms): 2,983 to 3,201 s each on 8 vCPUs (Intel Xeon).", "ωB97X-D3(BJ) relaxation of a complex, its vibrations, and single points in four functionals, in PySCF, 2 runs (8 atoms): 1,434 to 3,273 s each on 8 vCPUs (AMD EPYC, Intel Xeon).", "CCSD(T) in a triple-zeta basis, and MP2 in that and a quadruple-zeta one, in PySCF, 3 runs (6 to 8 atoms): 2,758 to 12,031 s each on 16 vCPUs (AMD EPYC, Intel Xeon).", "CCSD(T) in a triple-zeta basis, and MP2 in that and a quadruple-zeta one, in PySCF (3 atoms): 379 s on 8 vCPUs (AMD EPYC).", "CCSD(T) in a triple-zeta basis, and MP2 in that and a quadruple-zeta one, in PySCF, 2 runs (2 to 5 atoms): 4 to 63 s each on 4 vCPUs (AMD EPYC)."]}